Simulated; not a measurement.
{"formula": "LiBi3O4At2", "space_group": "Amm2", "property": "orbital make-up of the electronic states", "method": {"name": "r²SCAN, with Löwdin's projections of the states", "program": "our DFT code", "known_error": "In our tests on 61 crystals, our DFT code and VASP agreed within 0.05 eV on a centre and 1 point on a share nine times in ten, but another choice of orbitals often changes a share by 10 to 60% of itself, and typically moves a centre by 0.1 eV, or by 0.3 for an early metal's d and 0.7 for a metal's p."}, "notes": ["Our DFT code projects the states on free atoms' orbitals, made orthogonal by Löwdin's method, and our own script averages over energy, so counts and shares are approximate.", "A shell's centre is the mean energy of the middle 80% of its filled states, over all its element's atoms, and its marks are the means around their 10% and 90% points. Its count includes its share of the bonds, so a formally empty shell has one too.", "What a shell has below the lowest energy that is counted, as in the 2s bands of N, O and F, is left out, so its count can be short.", "Energies are from the valence-band top, and states are counted down to −12 eV, or −17 for Bi 6s. A shell may have gaps between its marks, so its centre is a mean and needn't be a level. Weight in a distant band can pull a mark far out, and the centre too.", "The shares of the highest filled and the lowest empty state are means over any states that are degenerate with them. Those within 0.3 eV can differ, since a flatter band nearby can outweigh that state.", "The rest of the states lies in shells that aren't named, such as most elements' outer s, or in no orbital, as between the atoms. Most metals' empty p shells aren't projected on, so their neighbours' counts and shares take in part of that weight.", "These states are calculated without spin–orbit coupling, which would split At 6p and Bi 6p, and could mix or swap the make-up of the band edges.", "The remaining notes are on the crystal's structure and ground state.", "Nearly all the compounds of At from which the hull is built are copies of like elements' compounds, so a missing competing phase is likelier than usual.", "Spin–orbit coupling, left out unless a result names it, is strong in At. In our r²SCAN tests it raised four astatides' formation energies by 0.2 eV per At atom, lowered KAtF₄'s by as much, and narrowed the astatides' gaps by up to 0.9 eV.", "The ground state's two gaps alone don't show whether spin–orbit coupling has inverted the bands.", "The gap in r²SCAN is typically 20 to 30% too narrow, by our tests.", "With spin–orbit coupling a gap in r²SCAN is usually too narrow, unless the bands are inverted, so it needn't be nearer the real one than the gap without."], "values": {"filled_shells": {"Bi 6s": {"electrons_per_atom": 1.8, "centre_eV": -9.67, "lower_mark_eV": -11.2, "upper_mark_eV": -2.3}, "Bi 6p": {"electrons_per_atom": 1.5, "centre_eV": -4.38, "lower_mark_eV": -5.8, "upper_mark_eV": -2.3}, "O 2p": {"electrons_per_atom": 5.0, "centre_eV": -3.67, "lower_mark_eV": -6.6, "upper_mark_eV": -1.9}, "At 6p": {"electrons_per_atom": 5.4, "centre_eV": -1.77, "lower_mark_eV": -3.7, "upper_mark_eV": -0.6}}, "shares_within_0.3_eV_of_the_valence_band_top_percent": {"At 6p": 97, "O 2p": 1, "Bi 6p": 1, "the rest": 1}, "shares_within_0.3_eV_of_the_conduction_band_bottom_percent": {"Bi 6p": 73, "At 6p": 8, "O 2p": 3, "Bi 6s": 2, "the rest": 14}, "shares_of_the_highest_filled_state_percent": {"At 6p": 99, "the rest": 1}, "shares_of_the_lowest_empty_state_percent": {"Bi 6p": 76, "At 6p": 5, "Bi 6s": 4, "O 2p": 3, "the rest": 12}}, "structure": {"cell": {"a": 5.63, "b": 5.639, "c": 13.755}, "sites": [["Li", "2a", 0, 0, 0], ["Bi", "2a", 0, 0, 0.3775], ["Bi", "2b", 0.5, 0, 0.5401], ["Bi", "2b", 0.5, 0, 0.8797], ["O", "8f", 0.2539, 0.2453, 0.4585], ["At", "2a", 0, 0, 0.7183], ["At", "2b", 0.5, 0, 0.2076]], "relaxed_in": "r²SCAN", "starting_structure": "a guess, made by putting other elements into another crystal's structure, with its cell estimated from like compounds, by learned potentials and a fit to DFT's volumes"}, "ground_state": {"method": "r²SCAN", "program": "our DFT code", "energy_above_hull_meV_per_atom": 0, "magnetic_order": "none"}, "run_times": {"this_property": ["Our DFT code, r²SCAN single point with density of states (10 atoms, 5×5×5 k-mesh, 1,210-point k-mesh for the density of states): 25 s on 16 vCPUs (AMD EPYC)."]}}